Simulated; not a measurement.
{"material": "P2₁3 CoSi(111) on R-3m SmSI(0001)", "family": "metals on semiconductors and insulators", "design": {"substrate": "SmSI", "film": "CoSi", "fit": 1}, "method": "One abrupt interface between two stoichiometric slabs in vacuum, at 0 K, with the film strained to the substrate. Indices are on the axes of each space group's standard setting. Each crystal was relaxed beforehand in r²SCAN+rVV10 in VASP. The learned potential PET-MAD ranked its faces and endings, and with D3 chose the arrangement, and but for magnetic metals and some other magnets set the film's thinning and inner displacements and each slab's far face, which DFT holds as they are. r²SCAN+rVV10 in our DFT code (PAW, 480 eV, dipole correction) relaxed up to 6 Å on each side of the interface, and the same atoms of each slab alone, for up to three pairs of endings. The values are those of the pair with the highest work of separation less the cost of its two cuts, which is the potential's less what the bare slabs gain in DFT. Band edges are those of the unstrained bulk crystals in HSE06, plus any spin–orbit shift from r²SCAN in VASP, lined up by the atoms' potentials in each slab's middle, and followed to the interface along any field there.", "check_against_measurements": {"summary": "The barriers were compared with published measurements on 249 pairs, whatever face was measured and with a pair's two barriers related by its measured gap, and were 0.45 eV off for electrons and 0.53 for holes (root mean square), with the largest misses on wide gaps. Their differences between two substrates under one metal beat predicting none, though for electrons only narrowly without the gaps of over 5 eV, but those between two metals on one substrate didn't: they were 0.44 eV off against 0.38, though 70% of those measured at 0.2 eV or more had the right sign. The works were compared with those of 62 pairs, mostly from liquid drops on ceramics or glass and then raised by 28% (the median by which the solid metals' calculated surface energies exceed their liquids' measured surface tensions), and were 0.76 J/m² too high on average, most of all on nitrides, SiC and diamond, and their differences were worse than predicting none (1.04 against 0.54 J/m²). The dipole is unchecked. Where two metals' barriers were calculated to differ by 0.65 eV or more, the measured difference was typically a third of that, so a ranking of metals is the calculation's, and may not hold in real contacts. The 25 electron barriers that were calculated at 0.6 eV or less, with 1.5 eV or more for holes, were 0.5 eV too low on average. About a fifth of the library was added after this comparison: most of its magnets, ordered alloys and semimetals, every crystal of over 24 atoms, and those with Pr, Nd or a noble gas. Eleven electron barriers with those metals, seven of them Cr's, were then 0.77 eV off, or 0.43 without Cr on BN, which was 2.2 eV too low. Three more were stopped unfinished.", "properties": {"electron barrier": {"bar": "missed, with an error in a change of substrate of 0.63 eV, against a bar of 0.40 and 1.31 for predicting no change", "least_change_taken_as_resolved": "0.65 eV"}, "hole barrier": {"bar": "missed, with an error in a change of substrate of 0.80 eV, against a bar of 0.40 and 1.71 for predicting no change", "least_change_taken_as_resolved": "0.8 eV"}}, "failed": {"a barrier's change between two metals on one substrate": "an error of 0.44 eV, against a bar of 0.40 and 0.38 for predicting no change", "work of separation": "an error in a change of 1.04 J/m², against a bar of 0.45 and 0.54 for predicting no change"}}, "known_limit": "Against measurements of liquid metals on crystals with a gap, this method's works of separation did worse than predicting no change. They are those of ideal, clean faces, and can be many times the measured ones, above all on diamond, SiC and nitrides. Where our DFT code holds a lanthanide's 4f shell in the core, it uses pslibrary's PAW files with an added f projector. That projector was set by agreement with VASP, so a repeat in VASP isn't wholly independent.", "warnings": ["The 4f electrons of Sm are held in the core, as for a trivalent atom, by pslibrary's PAW files with an added f projector that was set by agreement with VASP.", "Nothing tests how far the two crystals would react in time, or whether this interface could be grown. Other faces, endings or oxygen contents can give very different values."], "substrate": {"formula": "SmSI", "space_group": "R-3m", "lattice_lengths_A": [4.557, 4.557, 32.732], "face": "(0001)", "cells_in_the_ending": 1, "outer_planes_before_relaxing": "I, Sm at 2.0 Å, S at 2.8 Å", "on_the_relaxed_bare_face": "each element's outermost atom lies at a depth of 0.0 Å for I, 2.0 Å for Sm and 2.8 Å for S", "hse06_gap_eV": 3.18, "r2scan_rvv10_gap_without_spin_orbit_coupling_eV": 2.68, "spin_orbit_coupling_included": true, "bare_ionisation_energy_eV": 6.58, "bare_electron_affinity_eV": 3.41}, "film": {"formula": "CoSi", "space_group": "P2_13", "lattice_lengths_A": [4.376, 4.376, 4.376], "face": "(111)", "cells_in_the_ending": 1, "outer_planes_before_relaxing": "Co₃, Si₃ at 0.8 Å, CoSi at 1.6 Å, Co₃ at 2.5 Å", "on_the_relaxed_bare_face": "each element's outermost atom lies at a depth of 0.0 Å for Co and 0.5 Å for Si", "note": "The lattice lengths are the unstrained crystal's, and the bare levels the strained film's.", "bare_work_function_eV": 5.0}, "fit": "4 cells of CoSi(111) on 7 of SmSI(0001), with [01-1] along [41-50], in 125.9 Å² and 244 atoms; the film is strained by −2.6% and −2.6% in the plane and +2.2% along its normal", "values": {"electron_barrier_eV": 0.45, "hole_barrier_eV": 2.73, "work_of_separation_J_per_m2": 0.47, "shortest_distance_across_A": 2.64, "interface_dipole_eV": 1.14}, "standard_errors": {}, "definitions": {"electron_barrier_eV": "The substrate's conduction edge less the Fermi level.", "hole_barrier_eV": "The Fermi level less the substrate's valence edge.", "work_of_separation_J_per_m2": "The energy to part the interface into two relaxed slabs, with the film still strained.", "shortest_distance_across_A": "The shortest distance between an atom of the substrate and one of the film.", "interface_dipole_eV": "How far joining raises the film's levels against the substrate's, from where a common vacuum level puts them."}, "search": ["the learned potential PET-MAD, with D3's dispersion, relaxed 64 placings of 2 pairs of endings, and has a work of separation of 0.67 J/m² for this one", "SmSI ends, before relaxing and in one cell of its face, in I, Sm at 2.0 Å, S at 2.8 Å", "CoSi ends, before relaxing and in one cell of its face, in Co₃, Si₃ at 0.8 Å, CoSi at 1.6 Å, Co₃ at 2.5 Å", "CoSi is chiral, and the search may have laid it in either hand", "the potential has no spin, and was given Y in place of Sm"], "other_endings": ["in the same DFT with CoSi ending in Si, Co₃ at 0.8 Å, Si₃ at 1.6 Å, CoSi at 2.4 Å, which ranks 0.07 J/m² behind: electron barrier 1.21 eV, hole barrier 1.96 eV, dipole +0.54 eV and work of separation 0.23 J/m², with a bare work function of 5.16 eV for CoSi and Si–I nearest across (its joined cell's furthest atom, of I, moved 0.19 Å)"], "bonding": "shortest distance across 2.64 Å (Co–I, the film's atom first); contacts within 1.17 times their covalent radii and 0.7 Å of both atoms' shortest: Co–I 7.2 per nm² at 2.64–2.72 Å", "structure": {"cell_A": [[-2.278, 11.839, 0.0], [-9.113, -7.892, 0.0], [0.0, 0.0, 46.08]], "symbols": "I Sm S S Sm I I Sm S S Sm I I Sm S S Sm I I Sm S S Sm I I Sm S S Sm I I Sm S S Sm I I Sm S S Sm I I Sm S S Sm I I Sm S S Sm I I Sm S S Sm I I Sm S S Sm I I Sm S S Sm I I Sm S S Sm I I Sm S S Sm I Si Co Si Si Si Co Co Co Si Co Si Si Si Co Co Co Si Co Si Si Si Co Co Co Si Co Si Si Si Co Co Co Si Co Si Si Si Co Co Co Si Co Si Si Si Co Co Co Si Co Si Si Si Co Co Co Si Co Si Si Si Co Co Co Si Co Si Si Si Co Co Co Si Co Si Si Si Co Co Co Si Co Si Si Si Co Co Co Si Co Si Si Si Co Co Co Si Co Si Si Si Co Co Co Si Co Si Si Si Co Co Co Si Co Si Si Si Co Co Co Si Co Si Si Si Co Co Co Si Co Si Si Si Co Co Co Si Co Si Si Si Co Co Co Si Co Si Si Si Co Co Co Si Co Si Si Si Co Co Co", "substrate_atoms": 84, "positions_from_the_learned_potential_A": [[-4.56, 0.0, 6.72], [-6.84, -1.32, 8.66], [-4.56, -2.63, 9.38], [-6.84, -1.32, 11.39], [-4.56, -2.63, 12.15], [-6.84, -3.95, 14.16], [-6.84, -1.32, 17.47], [-4.56, -2.63, 19.47], [-6.84, -3.95, 20.24], [-4.52, -2.62, 22.38], [-4.63, 0.05, 22.93], [-6.91, -1.04, 24.9], [-6.84, 3.95, 6.72], [-9.11, 2.63, 8.66], [-6.83, 1.32, 9.38], [-9.11, 2.63, 11.39], [-6.84, 1.32, 12.15], [-9.11, 0.0, 14.16], [-9.11, 2.63, 17.47], [-6.84, 1.32, 19.47], [-9.11, 0.0, 20.24], [-6.86, 1.34, 22.21], [-6.89, 3.92, 22.9], [-9.3, 2.43, 24.9], [-2.28, 3.95, 6.72], [-4.56, 2.63, 8.66], [-2.28, 1.32, 9.38], [-4.56, 2.63, 11.39], [-2.28, 1.32, 12.15], [-4.56, 0.0, 14.16], [-4.56, 2.63, 17.47], [-2.28, 1.32, 19.47], [-4.56, 0.0, 20.24], [-2.28, 1.31, 22.45], [-2.21, 3.98, 22.94], [-4.99, 2.56, 25.01], [-4.56, 7.89, 6.72], [-6.84, 6.58, 8.66], [-4.56, 5.26, 9.38], [-6.84, 6.58, 11.39], [-4.56, 5.26, 12.15], [-6.84, 3.95, 14.16], [-6.84, 6.58, 17.47], [-4.56, 5.26, 19.47], [-6.84, 3.95, 20.24], [-4.57, 5.23, 22.38], [-4.5, 7.87, 22.9], [-6.83, 6.57, 25.23], [-6.84, -3.95, 6.72], [-9.11, -5.26, 8.66], [-9.11, 5.26, 9.38], [-9.11, -5.26, 11.39], [-9.11, 5.26, 12.15], [-11.39, 3.95, 14.16], [-9.11, -5.26, 17.47], [-9.11, 5.26, 19.47], [-11.39, 3.95, 20.24], [-9.14, 5.29, 22.38], [-6.84, -3.88, 22.9], [-8.96, -4.82, 25.01], [-9.11, 0.0, 6.72], [-2.28, 6.58, 8.66], [-9.11, -2.63, 9.38], [-2.28, 6.58, 11.39], [-9.11, -2.63, 12.15], [-2.28, 3.95, 14.16], [-2.28, 6.58, 17.47], [-9.11, -2.63, 19.47], [-2.28, 3.95, 20.24], [-9.08, -2.62, 22.21], [-9.11, -0.0, 22.88], [-2.0, 6.51, 24.9], [-9.11, -7.89, 6.72], [-2.28, -1.32, 8.66], [-2.28, 9.21, 9.38], [-2.28, -1.32, 11.39], [-2.28, 9.21, 12.15], [-4.56, 7.89, 14.16], [-2.28, -1.32, 17.47], [-2.28, 9.21, 19.47], [-4.56, 7.89, 20.24], [-2.28, 9.17, 22.21], [-2.27, 11.76, 22.94], [-1.96, -1.67, 25.01], [-7.96, 3.29, 39.36], [-2.26, 10.52, 38.9], [-10.42, 0.71, 38.44], [-10.19, 4.42, 38.44], [-2.13, -1.19, 38.44], [-6.6, 2.71, 37.56], [-8.14, 4.75, 37.56], [-9.14, 2.39, 37.56], [-2.26, 10.52, 36.75], [-9.1, -0.0, 36.47], [-9.31, 3.98, 35.79], [-7.88, 1.77, 35.79], [-6.68, 4.11, 35.79], [-10.01, 2.0, 34.99], [-0.12, 0.18, 34.99], [-3.49, 9.65, 34.99], [-9.1, -0.0, 34.18], [-7.96, 3.29, 33.95], [-1.33, -0.62, 33.22], [-2.19, 9.01, 33.22], [-10.1, 3.45, 33.22], [-8.87, 5.29, 32.44], [-9.24, 1.49, 32.43], [-5.77, 3.07, 32.45], [-7.96, 3.28, 31.62], [-2.25, 10.52, 31.39], [-10.43, 0.69, 30.62], [-10.16, 4.41, 30.65], [-2.12, -1.17, 30.66], [-6.59, 2.66, 29.88], [-8.1, 4.78, 29.9], [-9.16, 2.41, 29.86], [-2.24, 10.5, 29.11], [-7.96, -5.91, 28.85], [-9.28, 4.06, 28.02], [-7.89, 1.72, 27.97], [-6.65, 4.05, 28.02], [-9.99, 2.09, 27.39], [-0.12, 0.15, 27.53], [-3.47, 9.7, 27.42], [-2.27, 1.31, 39.36], [-5.68, 0.66, 38.9], [-4.73, -1.26, 38.44], [-4.5, 2.45, 38.44], [-7.82, 0.79, 38.44], [-0.9, 0.74, 37.56], [-2.44, 2.78, 37.56], [-3.44, 0.42, 37.56], [-5.68, 0.66, 36.75], [-3.4, -1.98, 36.47], [-3.61, 2.01, 35.79], [-2.18, -0.2, 35.79], [-0.99, 2.14, 35.79], [-4.31, 0.03, 34.99], [-5.82, 2.15, 34.99], [-6.9, -0.22, 34.99], [-3.4, -1.98, 34.18], [-2.26, 1.31, 33.95], [-7.02, 1.35, 33.22], [-5.61, -0.86, 33.22], [-4.4, 1.47, 33.22], [-3.17, 3.32, 32.45], [-3.55, -0.48, 32.45], [-9.18, -6.79, 32.45], [-2.26, 1.31, 31.65], [-5.69, 0.65, 31.39], [-4.75, -1.28, 30.65], [-4.48, 2.43, 30.66], [-7.83, 0.8, 30.62], [-0.89, 0.7, 29.95], [-2.42, 2.81, 29.94], [-3.48, 0.43, 29.94], [-5.7, 0.65, 29.11], [-4.55, 3.94, 28.85], [-3.58, 2.03, 28.08], [-2.23, -0.19, 28.08], [-0.98, 2.1, 28.09], [-4.34, 0.04, 27.53], [-5.79, 2.11, 27.42], [-6.84, -0.27, 27.39], [-6.83, -2.63, 39.36], [-1.12, 4.6, 38.9], [-9.28, -5.21, 38.44], [-9.05, -1.5, 38.44], [-3.26, 4.73, 38.44], [-5.46, -3.21, 37.56], [-7.0, -1.17, 37.56], [-8.0, -3.52, 37.56], [-1.12, 4.6, 36.75], [-7.96, -5.92, 36.47], [-8.17, -1.94, 35.79], [-6.74, -4.15, 35.79], [-5.54, -1.81, 35.79], [-8.87, -3.92, 34.99], [-1.26, 6.1, 34.99], [-2.35, 3.73, 34.99], [-7.96, -5.92, 34.18], [-6.82, -2.63, 33.95], [-2.47, 5.3, 33.22], [-1.05, 3.09, 33.22], [-8.96, -2.47, 33.22], [-7.73, -0.63, 32.43], [-8.1, -4.42, 32.45], [-4.63, -2.85, 32.45], [-6.83, -2.63, 31.62], [-1.13, 4.61, 31.39], [-9.3, -5.22, 30.66], [-9.03, -1.5, 30.62], [-3.27, 4.76, 30.65], [-5.45, -3.26, 29.9], [-6.98, -1.15, 29.86], [-8.04, -3.5, 29.88], [-1.12, 4.63, 29.11], [-9.1, -0.0, 28.79], [-8.21, -1.91, 27.97], [-6.81, -4.15, 28.02], [-5.49, -1.88, 28.02], [-8.92, -3.92, 27.42], [-1.35, 6.07, 27.39], [-2.32, 3.75, 27.53], [-3.41, 7.23, 39.36], [-6.82, 6.58, 38.9], [-5.86, 4.65, 38.44], [-5.63, 8.37, 38.44], [-6.68, -5.13, 38.44], [-2.04, 6.66, 37.56], [-3.58, 8.7, 37.56], [-4.58, 6.34, 37.56], [-6.82, 6.57, 36.75], [-4.54, 3.94, 36.47], [-4.75, 7.92, 35.79], [-3.32, 5.72, 35.79], [-2.13, 8.06, 35.79], [-5.45, 5.95, 34.99], [-4.68, -3.77, 34.99], [-8.04, 5.7, 34.99], [-4.54, 3.94, 34.18], [-3.4, 7.23, 33.95], [-5.88, -4.57, 33.22], [-6.75, 5.06, 33.22], [-5.54, 7.39, 33.22], [-4.31, 9.23, 32.45], [-4.68, 5.44, 32.44], [-10.32, -0.87, 32.43], [-3.39, 7.24, 31.62], [-6.82, 6.57, 31.4], [-5.88, 4.64, 30.65], [-5.61, 8.35, 30.65], [-6.69, -5.1, 30.65], [-2.04, 6.63, 29.86], [-3.54, 8.73, 29.88], [-4.62, 6.36, 29.9], [-6.82, 6.58, 29.14], [-3.4, -1.98, 28.85], [-4.72, 7.98, 28.02], [-3.41, 5.7, 28.03], [-2.08, 8.07, 27.97], [-5.5, 5.99, 27.46], [-4.7, -3.83, 27.46], [-7.98, 5.72, 27.46]], "relaxed_positions_A": [[-4.56, 0.0, 6.72], [-6.84, -1.32, 8.66], [-4.56, -2.63, 9.38], [-6.84, -1.32, 11.39], [-4.56, -2.63, 12.15], [-6.84, -3.95, 14.16], [-6.84, -1.32, 17.47], [-4.56, -2.63, 19.47], [-6.84, -3.95, 20.24], [-4.52, -2.65, 22.35], [-4.57, 0.0, 23.02], [-6.86, -1.12, 24.98], [-6.84, 3.95, 6.72], [-9.11, 2.63, 8.66], [-6.83, 1.32, 9.38], [-9.11, 2.63, 11.39], [-6.84, 1.32, 12.15], [-9.11, 0.0, 14.16], [-9.11, 2.63, 17.47], [-6.84, 1.32, 19.47], [-9.11, 0.0, 20.24], [-6.83, 1.32, 22.25], [-6.87, 3.91, 23.03], [-9.26, 2.51, 24.98], [-2.28, 3.95, 6.72], [-4.56, 2.63, 8.66], [-2.28, 1.32, 9.38], [-4.56, 2.63, 11.39], [-2.28, 1.32, 12.15], [-4.56, 0.0, 14.16], [-4.56, 2.63, 17.47], [-2.28, 1.32, 19.47], [-4.56, 0.0, 20.24], [-2.28, 1.32, 22.36], [-2.26, 3.96, 23.03], [-4.77, 2.59, 25.04], [-4.56, 7.89, 6.72], [-6.84, 6.58, 8.66], [-4.56, 5.26, 9.38], [-6.84, 6.58, 11.39], [-4.56, 5.26, 12.15], [-6.84, 3.95, 14.16], [-6.84, 6.58, 17.47], [-4.56, 5.26, 19.47], [-6.84, 3.95, 20.24], [-4.59, 5.24, 22.35], [-4.5, 7.88, 23.03], [-6.83, 6.58, 25.29], [-6.84, -3.95, 6.72], [-9.11, -5.26, 8.66], [-9.11, 5.26, 9.38], [-9.11, -5.26, 11.39], [-9.11, 5.26, 12.15], [-11.39, 3.95, 14.16], [-9.11, -5.26, 17.47], [-9.11, 5.26, 19.47], [-11.39, 3.95, 20.24], [-9.11, 5.3, 22.35], [-6.85, -3.9, 23.03], [-9.03, -5.06, 25.04], [-9.11, 0.0, 6.72], [-2.28, 6.58, 8.66], [-9.11, -2.63, 9.38], [-2.28, 6.58, 11.39], [-9.11, -2.63, 12.15], [-2.28, 3.95, 14.16], [-2.28, 6.58, 17.47], [-9.11, -2.63, 19.47], [-2.28, 3.95, 20.24], [-9.1, -2.64, 22.25], [-9.11, -0.0, 22.98], [-2.09, 6.5, 24.98], [-9.11, -7.89, 6.72], [-2.28, -1.32, 8.66], [-2.28, 9.21, 9.38], [-2.28, -1.32, 11.39], [-2.28, 9.21, 12.15], [-4.56, 7.89, 14.16], [-2.28, -1.32, 17.47], [-2.28, 9.21, 19.47], [-4.56, 7.89, 20.24], [-2.28, 9.2, 22.25], [-2.27, 11.82, 23.03], [-2.13, -1.48, 25.04], [-7.97, 3.29, 39.48], [-2.26, 10.52, 39.02], [-10.42, 0.71, 38.56], [-10.19, 4.42, 38.56], [-2.13, -1.18, 38.56], [-6.6, 2.71, 37.69], [-8.14, 4.75, 37.68], [-9.14, 2.4, 37.68], [-2.26, 10.52, 36.87], [-9.1, -0.0, 36.59], [-9.31, 3.98, 35.91], [-7.88, 1.77, 35.91], [-6.68, 4.11, 35.91], [-10.01, 2.0, 35.12], [-0.12, 0.18, 35.12], [-3.49, 9.65, 35.12], [-9.1, -0.0, 34.3], [-7.96, 3.29, 34.07], [-1.33, -0.62, 33.34], [-2.19, 9.01, 33.34], [-10.1, 3.45, 33.34], [-8.87, 5.28, 32.54], [-9.23, 1.5, 32.53], [-5.77, 3.08, 32.55], [-7.95, 3.28, 31.72], [-2.25, 10.52, 31.49], [-10.44, 0.7, 30.73], [-10.16, 4.4, 30.76], [-2.11, -1.17, 30.76], [-6.59, 2.68, 29.94], [-8.11, 4.77, 29.97], [-9.15, 2.41, 29.93], [-2.24, 10.51, 29.2], [-7.95, -5.91, 28.93], [-9.29, 4.05, 28.11], [-7.88, 1.72, 28.04], [-6.65, 4.05, 28.07], [-10.0, 2.08, 27.48], [-0.13, 0.15, 27.61], [-3.46, 9.72, 27.51], [-2.27, 1.31, 39.48], [-5.68, 0.66, 39.02], [-4.73, -1.26, 38.56], [-4.5, 2.45, 38.56], [-7.82, 0.79, 38.56], [-0.9, 0.74, 37.69], [-2.45, 2.78, 37.68], [-3.44, 0.42, 37.68], [-5.68, 0.66, 36.87], [-3.4, -1.97, 36.59], [-3.61, 2.01, 35.91], [-2.19, -0.2, 35.91], [-0.99, 2.14, 35.91], [-4.31, 0.03, 35.12], [-5.82, 2.15, 35.12], [-6.9, -0.21, 35.12], [-3.4, -1.97, 34.3], [-2.26, 1.31, 34.07], [-7.02, 1.35, 33.34], [-5.61, -0.86, 33.34], [-4.41, 1.47, 33.34], [-3.17, 3.32, 32.55], [-3.54, -0.48, 32.55], [-9.19, -6.79, 32.55], [-2.26, 1.31, 31.76], [-5.69, 0.65, 31.49], [-4.75, -1.28, 30.75], [-4.49, 2.42, 30.76], [-7.82, 0.81, 30.73], [-0.89, 0.71, 30.02], [-2.42, 2.8, 30.02], [-3.47, 0.43, 30.02], [-5.7, 0.64, 29.2], [-4.55, 3.94, 28.93], [-3.59, 2.03, 28.17], [-2.22, -0.2, 28.18], [-0.98, 2.11, 28.18], [-4.33, 0.04, 27.61], [-5.78, 2.1, 27.51], [-6.85, -0.26, 27.48], [-6.83, -2.63, 39.48], [-1.12, 4.6, 39.02], [-9.28, -5.21, 38.56], [-9.05, -1.5, 38.56], [-3.27, 4.74, 38.56], [-5.46, -3.21, 37.69], [-7.0, -1.17, 37.68], [-8.0, -3.52, 37.68], [-1.12, 4.6, 36.87], [-7.96, -5.92, 36.59], [-8.17, -1.94, 35.91], [-6.74, -4.15, 35.91], [-5.54, -1.81, 35.91], [-8.87, -3.92, 35.12], [-1.26, 6.1, 35.12], [-2.35, 3.73, 35.12], [-7.96, -5.92, 34.3], [-6.82, -2.63, 34.07], [-2.47, 5.3, 33.34], [-1.05, 3.09, 33.34], [-8.96, -2.47, 33.34], [-7.73, -0.64, 32.53], [-8.09, -4.42, 32.55], [-4.64, -2.84, 32.54], [-6.83, -2.63, 31.72], [-1.13, 4.61, 31.49], [-9.3, -5.21, 30.76], [-9.04, -1.51, 30.73], [-3.26, 4.77, 30.75], [-5.45, -3.24, 29.97], [-6.99, -1.16, 29.93], [-8.03, -3.51, 29.94], [-1.12, 4.63, 29.2], [-9.1, -0.0, 28.88], [-8.21, -1.91, 28.04], [-6.81, -4.15, 28.07], [-5.49, -1.86, 28.11], [-8.94, -3.93, 27.51], [-1.33, 6.07, 27.48], [-2.33, 3.75, 27.61], [-3.41, 7.23, 39.48], [-6.82, 6.58, 39.02], [-5.87, 4.66, 38.56], [-5.64, 8.37, 38.56], [-6.68, -5.13, 38.56], [-2.04, 6.66, 37.69], [-3.59, 8.7, 37.68], [-4.58, 6.34, 37.68], [-6.82, 6.58, 36.87], [-4.54, 3.95, 36.59], [-4.75, 7.93, 35.91], [-3.33, 5.72, 35.91], [-2.13, 8.06, 35.91], [-5.45, 5.95, 35.12], [-4.68, -3.77, 35.12], [-8.04, 5.71, 35.12], [-4.54, 3.94, 34.3], [-3.4, 7.23, 34.07], [-5.89, -4.57, 33.34], [-6.75, 5.06, 33.34], [-5.55, 7.39, 33.34], [-4.31, 9.23, 32.55], [-4.67, 5.45, 32.54], [-10.33, -0.86, 32.53], [-3.4, 7.24, 31.72], [-6.82, 6.58, 31.51], [-5.89, 4.64, 30.76], [-5.61, 8.35, 30.76], [-6.68, -5.1, 30.76], [-2.04, 6.65, 29.93], [-3.56, 8.72, 29.94], [-4.61, 6.36, 29.97], [-6.82, 6.58, 29.24], [-3.4, -1.98, 28.93], [-4.72, 7.98, 28.07], [-3.4, 5.7, 28.11], [-2.08, 8.08, 28.04], [-5.5, 5.99, 27.55], [-4.69, -3.83, 27.55], [-7.99, 5.73, 27.55]], "largest_force_eV_per_A": 0.033}, "run_times": ["structure search with the learned potential PET-MAD and D3 (244 atoms): 305 s on 16 vCPUs (Intel Xeon).", "r²SCAN+rVV10 potentials and edges of a bulk crystal in our DFT code (6 atoms): 8 s on 16 vCPUs (AMD EPYC).", "HSE06 band edges of a bulk crystal in our DFT code (6 atoms): 45 s on 16 vCPUs (AMD EPYC).", "r²SCAN+rVV10 relaxation of a slab in our DFT code, 5 runs (84 to 244 atoms): 167 to 1,746 s each on 16 vCPUs (Intel Xeon).", "r²SCAN+rVV10 single point of a slab in our DFT code, 2 runs (244 atoms): 567 to 1,024 s each on 60 vCPUs (AMD EPYC, Intel Xeon).", "r²SCAN+rVV10 single point of a slab in our DFT code, 3 runs (84 to 160 atoms): 173 to 768 s each on 16 vCPUs (Intel Xeon)."]}